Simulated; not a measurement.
{"material": "amorphous Ge₄₀Si₁₇Se₂₈.₈S₁₄.₂", "family": "chalcogenide glasses", "design": {"Ge": 40, "As": 0, "Sb": 0, "Si": 17, "Ga": 0, "chalcogens": {"Se": 67, "S": 33}}, "nominal_atomic_percent": {"Ge": 40, "Si": 17, "Se": 28.81, "S": 14.19}, "method": "One small cell of this glass, which a learned potential quenched from the melt. r²SCAN-D3 in the DFT code relaxed the atoms without spin, in a cell whose volume the potential had set, and HSE06 was run on the result. A gap lies between a cell's highest filled and lowest empty levels at Γ. The gap without tail states leaves about four orbitals per hundred atoms out of each band. The formation energy is from the elements' crystals, with no correction. The quench is many orders of magnitude faster than any real melt's, and the glass has no hydrogen or pores, so a deposited film may be denser or lighter. This composition may crystallise or unmix when it is really melted. In tests r²SCAN-D3 lowered the potential's resting cells by 20 to 75 meV/atom, so the potential's structures are approximate.", "check_against_measurements": "None of these values has been checked against measurements.", "atoms_in_the_cell": {"Ge": 32, "S": 11, "Se": 23, "Si": 13}, "shows_crystalline_order": false, "formation_energy_ev_per_atom": -0.146, "r2scan_gap_ev": 0.529, "r2scan_gap_without_tail_states_ev": 1.322, "hse06_gap_ev": 0.795, "hse06_gap_without_tail_states_ev": 1.678, "relaxation": {"converged": true, "steps": 19, "energy_change_ev": -2.366, "largest_force_left_ev_per_angstrom": 0.06}, "structure_from_the_learned_potential": {"cubic_cell_side_angstrom": 12.837, "positions_angstrom": {"Ge": [[12.257, 7.865, 4.481], [8.925, 8.501, 3.513], [9.074, 9.406, 5.889], [6.914, 8.023, 2.233], [0.838, 8.965, 2.793], [4.743, 6.094, 6.949], [5.757, 5.947, 2.811], [6.925, 2.524, 2.6], [0.977, 0.986, 8.146], [7.945, 12.007, 3.396], [10.401, 1.531, 9.219], [10.713, 6.882, 2.787], [9.575, 10.524, 2.311], [7.377, 7.478, 12.685], [4.874, 9.371, 2.145], [2.917, 7.799, 2.213], [8.871, 9.827, 12.819], [7.018, 4.375, 4.179], [9.874, 3.788, 10.337], [9.025, 1.279, 2.773], [11.421, 11.537, 3.722], [11.468, 9.939, 5.58], [5.934, 3.906, 6.317], [10.937, 1.02, 4.431], [5.766, 5.347, 0.386], [0.892, 6.746, 6.239], [3.786, 5.948, 11.863], [12.729, 10.614, 12.224], [5.857, 2.853, 0.366], [4.772, 11.62, 0.968], [11.445, 1.487, 6.921], [5.017, 1.43, 3.72]], "S": [[3.543, 12.374, 10.636], [9.473, 6.386, 7.907], [1.063, 11.294, 8.491], [6.565, 7.354, 6.168], [1.965, 2.744, 12.348], [6.006, 6.261, 9.313], [11.438, 3.913, 12.113], [1.139, 4.31, 9.626], [9.176, 4.935, 4.654], [1.815, 12.385, 4.565], [5.377, 8.574, 11.884]], "Se": [[4.489, 2.814, 9.621], [11.577, 3.912, 6.962], [7.841, 2.625, 11.682], [12.558, 0.929, 10.403], [9.162, 12.465, 9.983], [1.893, 9.317, 11.511], [4.697, 0.141, 7.267], [3.151, 2.13, 2.409], [12.539, 2.412, 3.278], [7.824, 3.15, 7.646], [12.071, 8.623, 1.002], [7.082, 11.604, 12.551], [1.2, 12.224, 0.881], [8.391, 11.756, 5.729], [2.291, 2.866, 5.938], [3.702, 6.324, 3.966], [2.109, 6.151, 0.685], [2.151, 8.938, 5.876], [4.13, 9.393, 8.504], [7.751, 9.176, 9.158], [4.838, 10.25, 4.417], [10.252, 0.63, 0.733], [12.721, 7.816, 8.283]], "Si": [[3.37, 0.898, 8.986], [4.464, 2.018, 5.966], [5.706, 8.398, 9.827], [1.662, 1.636, 4.064], [2.902, 3.925, 10.83], [0.424, 9.682, 7.175], [8.591, 0.476, 12.025], [7.52, 7.191, 8.024], [5.587, 12.019, 3.207], [0.236, 3.062, 11.125], [9.388, 4.55, 6.757], [2.674, 10.595, 9.838], [0.804, 11.389, 2.918]]}}, "structure_relaxed_by_dft": {"cubic_cell_side_angstrom": 12.837, "positions_angstrom": {"Ge": [[12.012, 7.755, 4.781], [8.727, 8.394, 3.94], [8.959, 9.813, 6.031], [6.885, 8.376, 2.23], [0.755, 8.839, 3.165], [4.503, 6.245, 6.46], [6.078, 6.075, 2.569], [7.057, 2.514, 2.488], [1.008, 0.923, 7.904], [7.903, 11.865, 3.408], [10.402, 1.398, 9.318], [10.33, 6.675, 3.228], [9.709, 10.286, 2.729], [7.373, 7.234, 12.269], [4.688, 9.47, 2.152], [2.887, 7.8, 2.429], [8.666, 9.394, 0.469], [7.153, 4.421, 3.999], [9.451, 3.587, 10.405], [9.01, 1.094, 2.778], [11.548, 11.5, 3.862], [11.414, 10.003, 5.781], [5.939, 4.093, 6.148], [10.98, 0.989, 4.336], [6.123, 5.086, 0.316], [0.885, 6.729, 6.441], [3.98, 5.844, 12.241], [0.14, 10.809, 12.487], [5.902, 2.595, 0.246], [4.529, 11.622, 0.8], [11.296, 1.499, 6.888], [5.195, 1.368, 3.667]], "S": [[3.372, 12.644, 10.528], [9.396, 6.472, 7.707], [0.978, 11.331, 8.502], [6.421, 7.58, 5.976], [1.868, 2.976, 12.298], [5.908, 6.324, 9.062], [11.2, 3.829, 12.025], [1.01, 4.783, 9.742], [9.397, 4.696, 4.505], [1.876, 12.479, 4.767], [5.139, 8.162, 11.796]], "Se": [[4.263, 3.105, 9.453], [11.572, 3.928, 7.168], [7.639, 1.961, 11.362], [12.695, 1.214, 10.194], [9.617, 12.1, 10.069], [2.015, 9.429, 11.453], [4.884, 0.338, 7.305], [3.316, 2.207, 2.432], [12.616, 2.417, 3.269], [7.85, 3.14, 7.376], [12.231, 8.953, 1.128], [7.131, 11.214, 12.47], [1.677, 12.118, 1.216], [8.171, 12.1, 5.813], [2.435, 2.897, 5.888], [3.94, 5.99, 3.773], [2.089, 6.539, 0.562], [2.116, 8.908, 5.901], [4.192, 9.643, 8.47], [7.736, 9.104, 9.118], [4.697, 10.328, 4.434], [10.272, 0.391, 0.767], [0.038, 7.855, 8.549]], "Si": [[3.352, 1.079, 8.812], [4.621, 2.115, 5.857], [5.625, 8.393, 9.73], [1.785, 1.656, 4.023], [2.778, 4.218, 10.803], [0.415, 9.593, 7.213], [8.682, 0.007, 12.016], [7.41, 7.256, 7.796], [5.532, 11.942, 3.067], [0.147, 3.347, 11.078], [9.438, 4.589, 6.679], [2.673, 10.733, 9.82], [0.958, 11.26, 3.171]]}}, "run_times": ["a learned potential's quench at 0.5 K/ps in LAMMPS, 4 melts to a run, 4 runs (398 to 402 atoms): 7,090 to 9,307 s each on 4 vCPUs (AMD EPYC).", "a learned potential's quench of 6 small cells in LAMMPS (80 atoms): 375 s on 4 vCPUs (AMD EPYC).", "r²SCAN-D3 relaxation, 6 runs (79 to 81 atoms): 85 to 212 s each on 16 vCPUs (AMD EPYC, Intel Xeon).", "r²SCAN-D3 single point, 6 runs (79 to 81 atoms): 8 to 17 s each on 16 vCPUs (AMD EPYC, Intel Xeon).", "HSE06 single point, 6 runs (79 to 81 atoms): 27 to 54 s each on 16 vCPUs (AMD EPYC, Intel Xeon)."]}